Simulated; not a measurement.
{"series": "Thermal ALD from MoCl5 and SiCl4 and then H2", "what_changes": "the film or its face", "about": "These values are gathered from the members' own records, and the series may have further members that aren't given here. A pair of members is compared in the methods that have both. The methods disagree on it if two put it in opposite orders, each by more than any stated margin, and it's otherwise too close to tell if one is within that margin. Signs are counted likewise. A percentage is null where the mean size is within the margin. Agreement between methods doesn't show that they're right.", "quantities": [{"quantity": "the width of the film's window of self-limited growth up to 400 °C, in K (25 for each temperature in it)", "methods_and_checks": ["Our own mean-field simulations of thermal ALD on one face of the film, every 25 °C from 50 to 650 °C, with rate constants from plane-wave DFT: rev-vdW-DF2's structures and vibrations, and each functional's single points. Doses are 10 Pa of the precursor for 2 s and 100 Pa of each co-reactant for 10 s. optB88-vdW is close kin to rev-vdW-DF2, and RPBE has no dispersion, which can give a molecule a false barrier to landing. The model has only the film's own surface and buries free carbon only where a quantity says so, so it can miss the decomposition that ends a real window. It assumes that by-products never return, so that an uphill cycle can run, that a dose of Si or B limits itself, and that just one layer of a compound film can react in a cycle, and mixes freely. It also assumes that H and a co-reactant's own species don't crowd the precursor's, though in DFT's layers they do. Many windows rest on that, so a note gives rev-vdW-DF2's value with shared crowding where it differs. Each cycle has its own list of steps, whose choice can change a carbon-bearing precursor's growth hundreds of times, and decide whether there is any. A full layer can jam, since a step's products need their whole size in it, which can give a false lack of growth. Growth can be very sensitive to those sizes: making one residue 7% smaller cut one cycle's a hundredfold, and giving fragments that differ only in H their own sizes, in place of one, moved some onsets by over 200 K, in several functionals alike. Growth counts as the film's where it's near its composition, the precursor doesn't go on depositing with its residues, and no one foreign solid stays favoured, with over one atom a nm² of its foreign elements on the face, through all the doses (in unlimited growth, the precursor's) of the last cycle, or of most of the last ones where they swing. One usually is after some dose, so a real film may be impure. Growth doesn't count as self-limited where a longer dose of the precursor, or of a co-reactant with Al or Zn, was found to raise the deposit steeply, to several layers. All four functionals put every checked deposition from a halide, a carbonyl or RuO4 too far uphill, by about half of its enthalpy's mean size, so a lack of growth, or etching, may be false even where they agree. This model missed our pass mark against published processes (70% of each outcome right, and temperatures within 50 K, better than guessing their median and 75% in order). So did an earlier version, whose cases guided its changes. It ran at its own doses, on flat faces, and is fitted to no case, but wasn't built blind to any. Growth counted, self-limited or not, at any temperature that the paper tried, unless one foreign solid stayed favoured. The figures are rev-vdW-DF2's. Its new cases are too few for a pass. Of 6 processes that grew the metal, it grew it in 3, but all of those are just old cases with one more dose. In 6 that grew an oxide or a nitride, it grew no metal, but nothing else either. For 7 precursors, its temperatures of decomposition were a mean 219 K from the published ones (42% of the absolute temperature; +162 K with its sign), or 120 K (23%; +40 K) if their carbon can become graphite, against 85 K for guessing their median. Many of the published ones are only upper bounds, and one is disputed. On the old cases, which are no test of the changes, it grew the metal in 19 of the 24 that did (RPBE in 4, and rev-vdW-DF2 in 2 if every adsorbate crowds every other), and wrongly in 3 of the 11 that didn't. It was off by 78 K (16%; +58 K) in 18 lowest reported temperatures of growth, against 47 K for guessing, and by 267 K (50%; +255 K) in 8 of decomposition, or 126 K (24%; +37 K) with graphite, against 86 K. Temperatures outside 50 to 650 °C count as those ends, and without graphite 9 of the 15 precursors didn't decompose below 650 °C. Most of the processes that grew the metal burn the ligands of Ru, Rh or Ir, and none confirms the model's growth from a chloride, or of a silicide or an aluminide. The model also missed our pass mark on published processes for Co, Cu, Ni, Pt, W and four nitrides, with no silicide or aluminide among them. They were listed beforehand, but the model was then changed after runs on closely related cycles, and a few weren't calculated. In rev-vdW-DF2 it grew the metal in 13 of 15 that did (7 if every adsorbate crowds every other, and 4 in RPBE), though two of those were only a Cu precursor's own decomposition. The count stayed at 13 until more of nitrogen's steps were added, which made it 14, but that came after these results had been seen, so the gain is no test. It grew the metal in just 2 of 12 more that had been set aside as poorer tests. It grew a conducting nitride in 2 of 10 that did, and only from 450 °C. Of 28 that gave an oxide, another nitride or nothing, it wrongly grew the conductor in 11 (4 with that crowding), and nothing in 14. With O₂ or O₃ as the only co-reactant, all 12 processes of Co, Cu, Ni and W really gave oxides, but it gave the metal in 7. It was off by a mean 122 K (23% of the absolute temperature; +89 K with its sign) in 11 lowest reported temperatures of growth, most of all on the nitrides, against 79 K for guessing their median. In 11 temperatures of decomposition, many only bounds and none on Cu or Ni, it was off by 264 K (51%; +264 K), or 135 K (26%; +84 K) with graphite, against 66 K. Those figures count as 650 °C the 2 that didn't grow below that, and the 7 that didn't decompose (1 with graphite)."], "members": [{"member": "Mo₃Si(110)", "note": "MoCl4 leaves as fast as its vapour pressure in the model allows at 50 °C in optB88-vdW. That rate is an upper bound, and the pressure can be several powers of ten off, so any etching, onset or end of growth there is unsure. In rev-vdW-DF2 at 400 °C a dose converts or removes nearly all of the main solid in the one layer within reach, so with a deeper reach it might go on.", "rev-vdW-DF2": 0.0, "r²SCAN+rVV10": 0.0, "optB88-vdW": 0.0, "RPBE": 0.0}, {"member": "Mo₅Si₃(110)", "note": "Up to 400 °C the film is etched as MoCl4 in only some functionals (400 °C in RPBE), so that may be their error. Near or below the simulated amounts of Cl*, DFT's layers rebuild the face or react, so their saturation is unsure, and a real face may go on reacting.", "rev-vdW-DF2": 0.0, "r²SCAN+rVV10": 0.0, "optB88-vdW": 0.0, "RPBE": 0.0}, {"member": "hexagonal MoSi₂(10-11)", "note": "MoCl4 leaves as fast as its vapour pressure in the model allows at 50 °C in optB88-vdW. That rate is an upper bound, and the pressure can be several powers of ten off, so any etching, onset or end of growth there is unsure. In rev-vdW-DF2 at 400 °C a dose converts or removes nearly all of the main solid in the one layer within reach, so with a deeper reach it might go on. Near or below the simulated amounts of Cl*, DFT's layers rebuild the face or react, so their saturation is unsure, and a real face may go on reacting.", "rev-vdW-DF2": 0.0, "r²SCAN+rVV10": 0.0, "optB88-vdW": 0.0, "RPBE": 0.0}, {"member": "tetragonal MoSi₂(110)", "note": "Up to 400 °C the film is etched as MoCl4 in only some functionals (350 to 400 °C in RPBE), so that may be their error. In rev-vdW-DF2 at 200 °C a dose converts or removes nearly all of the main solid in the one layer within reach, so with a deeper reach it might go on.", "rev-vdW-DF2": 0.0, "r²SCAN+rVV10": 0.0, "optB88-vdW": 0.0, "RPBE": 0.0}, {"member": "tetragonal MoSi₂(112)", "note": "In rev-vdW-DF2 at 200 to 400 °C a dose converts or removes nearly all of the main solid in the one layer within reach, so with a deeper reach it might go on. Near or below the simulated amounts of Cl*, DFT's layers rebuild the face or react, so their saturation is unsure, and a real face may go on reacting.", "rev-vdW-DF2": 0.0, "r²SCAN+rVV10": 0.0, "optB88-vdW": 0.0, "RPBE": 0.0}], "agreement": {"margin": 25.0, "all methods but RPBE": {"on_each_member's_sign": {"agree": 0, "disagree": 0, "too_close_to_tell": 5}, "on_each_pair's_order": {"agree": 0, "disagree": 0, "too_close_to_tell": 10}}, "all methods": {"on_each_member's_sign": {"agree": 0, "disagree": 0, "too_close_to_tell": 5}, "on_each_pair's_order": {"agree": 0, "disagree": 0, "too_close_to_tell": 10}}, "r²SCAN+rVV10 against rev-vdW-DF2": {"on_each_member's_sign": {"agree": 0, "disagree": 0, "too_close_to_tell": 5}, "on_each_pair's_order": {"agree": 0, "disagree": 0, "too_close_to_tell": 10}, "mean_difference": 0.0, "mean_absolute_difference_as_percent_of_the_mean_size": null, "mean_absolute_difference_in_changes_between_members_as_percent_of_their_mean_size": null}, "optB88-vdW against rev-vdW-DF2": {"on_each_member's_sign": {"agree": 0, "disagree": 0, "too_close_to_tell": 5}, "on_each_pair's_order": {"agree": 0, "disagree": 0, "too_close_to_tell": 10}, "mean_difference": 0.0, "mean_absolute_difference_as_percent_of_the_mean_size": null, "mean_absolute_difference_in_changes_between_members_as_percent_of_their_mean_size": null}, "RPBE against rev-vdW-DF2": {"on_each_member's_sign": {"agree": 0, "disagree": 0, "too_close_to_tell": 5}, "on_each_pair's_order": {"agree": 0, "disagree": 0, "too_close_to_tell": 10}, "mean_difference": 0.0, "mean_absolute_difference_as_percent_of_the_mean_size": null, "mean_absolute_difference_in_changes_between_members_as_percent_of_their_mean_size": null}}}]}